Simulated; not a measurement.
{"series": "Interstitials diffusing along the Σ3 (112) twin boundary of CoSi (B20)", "what_changes": "the moving element", "about": "These values are gathered from the members' own records, and the series may have further members that aren't given here. A pair of members is compared in the methods that have both. The methods disagree on it if two put it in opposite orders, each by more than any stated margin, and it's otherwise too close to tell if one is within that margin. Signs are counted likewise. A percentage is null where the mean size is within the margin. Agreement between methods doesn't show that they're right.", "quantities": [{"quantity": "migration barrier in the easiest direction, in eV", "methods_and_checks": ["Each migration barrier counts from the lowest state in its own cell, so a boundary that binds the mover can have a higher one than the crystal and still carry more. A migration barrier leaves out the cost of forming the defect. Antisites weren't sought beside a guest, while one of the host's own defects stands for any small group that was found with that atom less or more. Too few measurements could be compared to pass or fail our migration barriers in conducting compounds. The mean error of r²SCAN was 1.56 eV for 3 loosely measured activation energies of guests in films of TiN (205% of their size, with all of ours too high). Such measurements disagree widely, and a film may have open gaps between its grains."], "members": [{"member": "H as an interstitial"}, {"member": "C as an interstitial"}, {"member": "N as an interstitial"}, {"member": "O as an interstitial"}, {"member": "the Si interstitial"}, {"member": "the Co interstitial"}]}, {"quantity": "segregation energy of the lowest state, in eV (negative where it's bound)", "methods_and_checks": [{"for": ["H as an interstitial", "C as an interstitial", "N as an interstitial", "O as an interstitial"], "about": "Each migration barrier counts from the lowest state in its own cell, so a boundary that binds the mover can have a higher one than the crystal and still carry more. A migration barrier leaves out the cost of forming the defect. Antisites weren't sought beside a guest, while one of the host's own defects stands for any small group that was found with that atom less or more. Too few measurements could be compared to pass or fail our migration barriers in conducting compounds. The mean error of r²SCAN was 1.56 eV for 3 loosely measured activation energies of guests in films of TiN (205% of their size, with all of ours too high). Such measurements disagree widely, and a film may have open gaps between its grains."}, {"for": ["the Si interstitial", "the Co interstitial"], "about": "Each migration barrier counts from the lowest state in its own cell, so a boundary that binds the mover can have a higher one than the crystal and still carry more. A migration barrier leaves out the cost of forming the defect. Antisites weren't sought beside a guest, while one of the host's own defects stands for any small group that was found with that atom less or more. Too few measurements could be compared to pass or fail our migration barriers in conducting compounds. The mean error of r²SCAN was 1.56 eV for 3 loosely measured activation energies of guests in films of TiN (205% of their size, with all of ours too high). Such measurements disagree widely, and a film may have open gaps between its grains. The perfect crystal's energy, from which a segregation energy counts, is corrected to a cell of 432 sites, by r²SCAN's change there, in every method. "}], "members": [{"member": "H as an interstitial"}, {"member": "C as an interstitial"}, {"member": "N as an interstitial"}, {"member": "O as an interstitial"}, {"member": "the Si interstitial"}, {"member": "the Co interstitial"}]}, {"quantity": "migration barrier in the easiest direction less the perfect crystal's, in eV", "methods_and_checks": ["Each migration barrier counts from the lowest state in its own cell, so a boundary that binds the mover can have a higher one than the crystal and still carry more. A migration barrier leaves out the cost of forming the defect. Antisites weren't sought beside a guest, while one of the host's own defects stands for any small group that was found with that atom less or more. Too few measurements could be compared to pass or fail our migration barriers in conducting compounds. The mean error of r²SCAN was 1.56 eV for 3 loosely measured activation energies of guests in films of TiN (205% of their size, with all of ours too high). Such measurements disagree widely, and a film may have open gaps between its grains."], "members": [{"member": "H as an interstitial"}, {"member": "C as an interstitial"}, {"member": "N as an interstitial"}, {"member": "O as an interstitial"}, {"member": "the Si interstitial"}, {"member": "the Co interstitial"}]}, {"quantity": "activation energy of that mover's dilute flux in the easiest direction less the perfect crystal's, in eV (with the segregation energy counted)", "methods_and_checks": [{"for": ["H as an interstitial", "C as an interstitial", "N as an interstitial", "O as an interstitial"], "about": "Each migration barrier counts from the lowest state in its own cell, so a boundary that binds the mover can have a higher one than the crystal and still carry more. A migration barrier leaves out the cost of forming the defect. Antisites weren't sought beside a guest, while one of the host's own defects stands for any small group that was found with that atom less or more. Too few measurements could be compared to pass or fail our migration barriers in conducting compounds. The mean error of r²SCAN was 1.56 eV for 3 loosely measured activation energies of guests in films of TiN (205% of their size, with all of ours too high). Such measurements disagree widely, and a film may have open gaps between its grains."}, {"for": ["the Si interstitial", "the Co interstitial"], "about": "Each migration barrier counts from the lowest state in its own cell, so a boundary that binds the mover can have a higher one than the crystal and still carry more. A migration barrier leaves out the cost of forming the defect. Antisites weren't sought beside a guest, while one of the host's own defects stands for any small group that was found with that atom less or more. Too few measurements could be compared to pass or fail our migration barriers in conducting compounds. The mean error of r²SCAN was 1.56 eV for 3 loosely measured activation energies of guests in films of TiN (205% of their size, with all of ours too high). Such measurements disagree widely, and a film may have open gaps between its grains. The perfect crystal's energy, from which a segregation energy counts, is corrected to a cell of 432 sites, by r²SCAN's change there, in every method. "}], "members": [{"member": "H as an interstitial"}, {"member": "C as an interstitial"}, {"member": "N as an interstitial"}, {"member": "O as an interstitial"}, {"member": "the Si interstitial"}, {"member": "the Co interstitial"}]}]}